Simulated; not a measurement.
{"formula": "ZnB9N", "space_group": "R-3m", "property": "elastic stiffness", "method": {"name": "r²SCAN, from the stresses under strains of about 1% with the atoms relaxed, at 0 K", "program": "dft", "known_error": "In our tests of r²SCAN on semiconductors and insulators without moments, the bulk modulus was typically 6% from the measured one (167 crystals), and the shear modulus 4%, mostly too high (57)."}, "notes": ["The constants are the independent ones, in Voigt's notation, with x along a and y in the plane of a and b.", "The first three moduli are a polycrystal's, as Hill's means of Reuss's and Voigt's bounds, and they give the sound speeds and the Debye temperature. The hydrostatic bulk modulus is a single crystal's, in the limit of zero pressure. The minimum conductivity is Cahill's estimate of what vibrations alone would carry in the same solid fully disordered, at high temperature, and isn't the crystal's.", "An elastically stable crystal can still have unstable vibrations."], "structure": {"cell": {"a": 5.459, "c": 19.951}, "sites": [["Zn", "6c", 0, 0, 0.1938], ["B", "18h", 0.1077, 0.8923, 0.536], ["B", "18h", 0.1085, 0.8915, 0.067], ["B", "18h", 0.1564, 0.8436, 0.6834], ["N", "6c", 0, 0, 0.2972]], "relaxed_in": "r²SCAN", "starting_structure": "a guess, made by putting other elements into another crystal's structure, and relaxing or resizing it with learned potentials"}, "values": {"bulk_modulus_GPa": 217, "shear_modulus_GPa": 164, "young_modulus_GPa": 393, "poisson_ratio": 0.2, "elastically_stable": true, "elastic_constants_GPa": {"C11": 460, "C12": 104, "C13": 118, "C33": 365, "C44": 170, "C14": -31.2}, "density_g_per_cm3": 3.42, "hydrostatic_bulk_modulus_GPa": 217, "bulk_modulus_bounds_GPa": [217, 218], "shear_modulus_bounds_GPa": [161, 167], "universal_anisotropy_index": 0.19, "bulk_over_shear_modulus": 1.33, "young_moduli_along_x_y_z_GPa": [404, 404, 316], "linear_compressibilities_along_x_y_z_per_TPa": [1.39, 1.39, 1.84], "longitudinal_sound_speed_km_per_s": 11.3, "transverse_sound_speed_km_per_s": 6.92, "mean_sound_speed_km_per_s": 7.64, "debye_temperature_K": 1147, "minimum_lattice_thermal_conductivity_W_per_m_K": 3.6}, "ground_state": {"method": "r²SCAN", "program": "dft", "energy_above_hull_meV_per_atom": 1, "magnetic_order": "none"}, "notes_on_the_results": {"notes": ["The remaining notes are on the crystal's structure and ground state.", "At its size, the gap in r²SCAN is typically 20 to 40% too narrow, by our tests, and can be under half the real one."]}, "run_times": {"this_property": ["r²SCAN relaxation in a fixed cell for the elastic constants, 5 runs (22 atoms, 128 k-points): from 5 s (1 step) to 13 s (5 steps) on 16 vCPUs (AMD EPYC), summing to 52 s."]}}